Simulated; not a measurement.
{"formula": "SrPd6Bi4", "space_group": "P-6m2", "property": "orbital make-up of the electronic states", "method": {"name": "r²SCAN, with Löwdin's projections of the states", "program": "our DFT code", "known_error": "In our tests on 61 crystals, our DFT code and VASP agreed within 0.05 eV on a centre and 1 point on a share nine times in ten, but another choice of orbitals often changes a share by 10 to 60% of itself, and typically moves a centre by 0.1 eV, or by 0.3 for an early metal's d and 0.7 for a metal's p."}, "notes": ["Our DFT code projects the states on free atoms' orbitals, made orthogonal by Löwdin's method, and our own script averages over energy, so counts and shares are approximate.", "A shell's centre is the mean energy of the middle 80% of its filled states, over all its element's atoms, and its marks are the means around their 10% and 90% points. Its count includes its share of the bonds, so a formally empty shell has one too.", "Energies are from the Fermi level, and states are counted down to −12 eV, or −17 for Bi 6s and Bi 6p. A shell may have gaps between its marks, so its centre is a mean and needn't be a level. Weight in a distant band can pull a mark far out, and the centre too.", "Densities of states are of both spins, and are converged to about 5%, except beside narrow peaks and in dips. Those at the Fermi level are averaged over about 0.1 eV, so beside a steep edge they take in its tail.", "The rest of the states lies in shells that aren't named, such as most elements' outer s, or in no orbital, as between the atoms. Most metals' empty p shells aren't projected on, so their neighbours' counts and shares take in part of that weight.", "The empty d shell of Sr is projected on for the shares, and not for the counts.", "The d shell of Sr is wide enough to take in part of the neighbours' states, so its weight at the Fermi level can be too high.", "These states are calculated without spin–orbit coupling, which would split Bi 6p."], "structure": {"cell": {"a": 7.89, "c": 4.426}, "sites": [["Sr", "1a", 0, 0, 0], ["Pd", "3j", 0.5421, 0.4579, 0], ["Pd", "3k", 0.2067, 0.7933, 0.5], ["Bi", "1c", "1/3", "2/3", 0], ["Bi", "3k", 0.8109, 0.1891, 0.5]], "relaxed_in": "r²SCAN", "starting_structure": "a guess, made by putting other elements into a known structure and scaling its cell"}, "values": {"filled_shells": {"Pd 4d": {"electrons_per_atom": 9.4, "centre_eV": -2.91, "lower_mark_eV": -4.5, "upper_mark_eV": -1.6}, "Bi 6s": {"electrons_per_atom": 1.7, "centre_eV": -11.44, "lower_mark_eV": -12.5, "upper_mark_eV": -5.7}, "Bi 6p": {"electrons_per_atom": 3.4, "centre_eV": -3.48, "lower_mark_eV": -5.5, "upper_mark_eV": -0.5}}, "states_at_the_fermi_level_per_eV_per_atom": 0.44, "mean_states_per_eV_per_atom_in_ranges_from_the_fermi_level": {"−1.5 to 0 eV": 0.53, "−0.3 to 0 eV": 0.59, "0 to 0.3 eV": 0.47, "0 to 1.5 eV": 0.42}, "shares_at_the_fermi_level_percent": {"Bi 6p": 41, "Pd 4d": 36, "Sr 4d": 8, "Bi 6s": 5, "the rest": 10}, "states_at_the_fermi_level_per_eV_per_atom_of_its_element": {"Sr 4d": 0.38, "Pd 4d": 0.29, "Bi 6s": 0.063, "Bi 6p": 0.5}}, "ground_state": {"method": "r²SCAN", "program": "our DFT code", "energy_above_hull_meV_per_atom": 74, "magnetic_order": "none"}, "notes_on_the_results": {"notes": ["Within 1.5 eV of the Fermi level the density of states, per eV and atom and averaged over about 0.1 eV, is highest (0.61) at −0.25 eV. Within 1.5 eV of the Fermi level it is lowest (0.34) at +0.50 eV."]}, "run_times": {"this_property": ["Our DFT code, r²SCAN single point with density of states, 2 runs (11 atoms, 200 k-points, 1,500-point k-mesh for the density of states): 23 to 53 s each on 16 vCPUs (AMD EPYC).", "Of these, the runs added for the analysis of the shells (methods run: r²SCAN) used 6.1 vCPU-minutes.", "Of these, the runs added for the analysis of the Fermi level (methods run: r²SCAN) used 14 vCPU-minutes.", "A calculation may also rest on runs that weren't added for it."]}}